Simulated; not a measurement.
{"series": "Single impacts of Ar at 15 eV on bare monoclinic HfO₂(-111), along the normal", "what_changes": "the aim", "about": "These values are gathered from the members' own records, and the series may have further members that aren't given here. A pair of members is compared in the methods that have both. The methods disagree on it if two put it in opposite orders, each by more than any stated margin, and it's otherwise too close to tell if one is within that margin. Signs are counted likewise. A percentage is null where the mean size is within the margin. Agreement between methods doesn't show that they're right.", "quantities": [{"quantity": "the share of its energy that the projectile takes away, in %", "methods_and_checks": ["Each value is from one trajectory of a neutral atom into a slab at rest, by Born–Oppenheimer dynamics in VASP in the functional that is named. It hasn't been checked against measurements. The periodic cells are small, which can change what leaves and the damage. Such cells were tested against much larger ones with Ar, on a learned potential. Where either cell lost an atom off its top, both lost as many in about 70%. The counts of broken bonds differed by 28% of their mean. Bonds are judged by distance."], "members": [{"member": "a point 0.1 Å from the highest Hf atom", "note": "In r²SCAN: The Ar is reflected, and keeps 7.28 eV (48.5% of its energy). Nothing else leaves within 154 fs. No bond is left broken or new.", "r²SCAN": 48.5}, {"member": "a point 0.1 Å from the highest atom, which is O", "note": "In r²SCAN: The Ar is reflected, and keeps 1.26 eV (8.4% of its energy). Nothing else leaves within 229 fs. Once relaxed, atoms of the slab that have moved by over 1 Å: 3 O (the deepest began 4.6 Å beneath the host's top), of which 1 took a like atom's place. The furthest move is 2.36 Å. Bonds between its remaining atoms that are broken: 2 Hf–O. New ones: 4 Hf–O (2.15 to 2.34 Å).", "r²SCAN": 8.4}, {"member": "a point 0.1 Å from the middle of the widest gap between the top atoms", "note": "In r²SCAN: The Ar is reflected, and keeps 7.45 eV (49.6% of its energy). Nothing else leaves within 184 fs. No bond is left broken or new.", "r²SCAN": 49.6}, {"member": "point 1 of an evenly scattered sequence", "note": "In r²SCAN: The Ar is reflected, and keeps 2.90 eV (19.3% of its energy). Nothing else leaves within 255 fs. No bond is left broken or new. Its own record lists a doubt.", "r²SCAN": 19.3}]}, {"quantity": "the projectile's greatest depth beneath the host's highest atom, in Å", "methods_and_checks": ["Each value is from one trajectory of a neutral atom into a slab at rest, by Born–Oppenheimer dynamics in VASP in the functional that is named. It hasn't been checked against measurements."], "members": [{"member": "a point 0.1 Å from the highest Hf atom", "r²SCAN": -0.75}, {"member": "a point 0.1 Å from the highest atom, which is O", "r²SCAN": -0.97}, {"member": "a point 0.1 Å from the middle of the widest gap between the top atoms", "r²SCAN": 0.61}, {"member": "point 1 of an evenly scattered sequence", "note": "Its own record lists a doubt.", "r²SCAN": 0.13}]}, {"quantity": "the greatest kinetic energy of any of the slab's atoms, in eV", "methods_and_checks": ["Each value is from one trajectory of a neutral atom into a slab at rest, by Born–Oppenheimer dynamics in VASP in the functional that is named. It hasn't been checked against measurements."], "members": [{"member": "a point 0.1 Å from the highest Hf atom", "r²SCAN": 5.85}, {"member": "a point 0.1 Å from the highest atom, which is O", "r²SCAN": 3.62}, {"member": "a point 0.1 Å from the middle of the widest gap between the top atoms", "r²SCAN": 1.68}, {"member": "point 1 of an evenly scattered sequence", "note": "Its own record lists a doubt.", "r²SCAN": 4.1}]}, {"quantity": "the potential energy at the step with the greatest force on the projectile, in eV", "methods_and_checks": ["Single points in VASP on structures from one r²SCAN trajectory for each member, counted from the slab at rest and the projectile far away. All the methods share those structures, and what an impact leaves is partly chance, so their agreement doesn't make a jump between members a trend. No such energy has been checked against a measurement."], "members": [{"member": "a point 0.1 Å from the highest Hf atom", "r²SCAN": 12.52, "r²SCAN+rVV10": 12.35, "PBEsol": 11.97, "RPBE": 13.34}, {"member": "a point 0.1 Å from the highest atom, which is O", "r²SCAN": 6.6, "r²SCAN+rVV10": 6.47, "PBEsol": 6.18, "RPBE": 6.99}, {"member": "a point 0.1 Å from the middle of the widest gap between the top atoms", "r²SCAN": 10.24, "r²SCAN+rVV10": 10.0, "PBEsol": 9.5, "RPBE": 11.24}, {"member": "point 1 of an evenly scattered sequence", "note": "Its own record lists a doubt.", "r²SCAN": 8.92, "r²SCAN+rVV10": 8.69, "PBEsol": 8.28, "RPBE": 9.75}], "agreement": {"margin": 0.2, "all methods": {"on_each_member's_sign": {"agree": 4, "disagree": 0}, "on_each_pair's_order": {"agree": 6, "disagree": 0}}, "r²SCAN+rVV10 against r²SCAN": {"on_each_member's_sign": {"agree": 4, "disagree": 0}, "on_each_pair's_order": {"agree": 6, "disagree": 0}, "mean_difference": -0.193, "mean_absolute_difference_as_percent_of_the_mean_size": 2.0, "mean_absolute_difference_in_changes_between_members_as_percent_of_their_mean_size": 2.0}, "PBEsol against r²SCAN": {"on_each_member's_sign": {"agree": 4, "disagree": 0}, "on_each_pair's_order": {"agree": 6, "disagree": 0}, "mean_difference": -0.587, "mean_absolute_difference_as_percent_of_the_mean_size": 6.1, "mean_absolute_difference_in_changes_between_members_as_percent_of_their_mean_size": 5.5}, "RPBE against r²SCAN": {"on_each_member's_sign": {"agree": 4, "disagree": 0}, "on_each_pair's_order": {"agree": 6, "disagree": 0}, "mean_difference": 0.76, "mean_absolute_difference_as_percent_of_the_mean_size": 7.9, "mean_absolute_difference_in_changes_between_members_as_percent_of_their_mean_size": 9.6}}}]}